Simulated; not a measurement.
{"formula": "Ca2La3Sn4", "space_group": "P2_1/c", "property": "magnetic ground state among collinear orders", "method": {"name": "r²SCAN", "program": "dft", "known_error": "On metals with no moment on V to Ni or in an f shell in our tests, it told rightly whether a magnet has a net moment or is an antiferromagnet in 4 of 7, gave moments to 7 of 18 that have no magnetic order, and made weak magnets' moments several times too large. Its competing phases and elements may have used any of our builds. Put on one zero, their energies agreed within 0.13 meV per atom in nine of ten, but about one magnetic run in fifty ended in another state."}, "notes": ["The moments are spins alone, and a site's is that within a sphere whose radius is about 0.4 of its atom's shortest bond.", "A label such as La1 counts that element's sites, in the structure's order.", "The values with spin–orbit coupling rest on a further run, with no atom moved and the spins started along c. All the others leave it out.", "The polarisation is averaged over about 0.1 eV.", "r²SCAN can give a metal moments that are too large, or that the real one lacks, and can choose the wrong order."], "caution": "Some of these results are doubtful; see the notes after them.", "values": {"magnetic_order": "ferromagnetic", "kind_of_order_is_decided_in_this_method": false, "net_moment_μB_per_formula_unit": 0.88, "magnetisation_T": 0.034, "site_moments_μB": {"La1": 0.16, "La2": 0.08}, "spin_polarisation_at_fermi_level_percent": 51, "with_spin_orbit": {"sizes_of_spin_moments_μB": {"La": 0.1}, "net_spin_moment_μB_per_formula_unit": 0.85}, "without_it_on_the_same_k_points": {"sizes_of_spin_moments_μB": {"La": 0.1}, "net_spin_moment_μB_per_formula_unit": 0.86}, "list_of_orders": [{"order": "parallel spins", "energy_meV_per_magnetic_atom": 0}, {"order": "no moments", "energy_meV_per_magnetic_atom": 31}]}, "structure": {"cell": {"a": 8.625, "b": 8.768, "c": 8.284, "beta": 105.74}, "sites": [["Ca", "4e", 0.3029, 0.1915, 0.4185], ["La", "2a", 0, 0, 0], ["La", "4e", 0.2586, 0.6707, 0.2467], ["Sn", "4e", 0.0076, 0.1263, 0.6247], ["Sn", "4e", 0.4124, 0.529, 0.6337]], "relaxed_in": "r²SCAN", "starting_structure": "a guess, made by putting other elements into a known structure and scaling its cell"}, "ground_state": {"method": "r²SCAN", "program": "dft", "energy_above_hull_meV_per_atom": 94}, "notes_on_the_results": {"notes": ["By their coarse meshes of k-points, the list's energies can be several meV off.", "The magnetic order is undecided, since a rougher run with opposed spins, which are slight within the atomic spheres, ended near or below parallel spins and wasn't followed up. The values are for the lowest of the other states.", "No state is clearly lower than this one, of those found from seven collinear starts. The list's distances and energies, per magnetic atom, are from rougher runs with fewer k-points, on the structure relaxed from parallel spins. With the two compared states relaxed and with the full k-points, the best other state lies 18.5 meV per magnetic atom higher. Most of the moment lies outside the spheres of the atoms that count as magnetic, so these energies aren't couplings between those atoms' spins. One rougher run, whose opposed spins are slight within the atomic spheres, ended 2.2 meV per magnetic atom above parallel spins, and isn't counted among the other states. So parallel spins may lead by less or not at all. The atoms that count as magnetic here are 1/3 of the La.", "It isn't a half-metal: the minority spin has a gap of 0.18 eV, but the Fermi level lies 0.07 eV above it."]}}